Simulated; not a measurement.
{"reaction": "Al(N(CH3)2)3 + NH2 → Al(CH3NCH2)(N(CH3)2)2 + NH3", "what": "Abstraction in the gas: NH2 takes H from C.", "about": "One reaction of two uncharged molecules in the gas. The first is a precursor for atomic layer or chemical vapour deposition, a fragment of one or the product of its earlier exchanges, and the other a co-reactant, etchant, by-product or radical that it may meet. Such reactions run where doses overlap, and are only analogues of those on a surface. The reaction was listed by rule, so the same pair may react faster in another way, and its molecules may never have been made. Each is taken as a monomer, though some, such as BH3 and many of Al's, dimerise. Formulas show which atoms are joined, and no multiple bonds.", "method": {"program": "PySCF 2.15.1, in Gaussian basis sets with density fitting. Elements beyond Kr have scalar-relativistic core potentials, and lighter ones no relativity.", "search": "The learned potential OrbMol-v2 searched each molecule's shapes, conformers and spins. It sought the path from random guesses with the bonds half made, and by drawing the free molecules together, and followed each saddle down on both sides. Isomers of one complex are taken to interconvert freely.", "structures": "The lowest few forms of each molecule and the lowest path's saddles were relaxed in ωB97X-D3(BJ), in def2-TZVP with def2-SVP on C and H. So were that path's intermediates, and the reactants' complex and the deepest one where the potential binds them by over 34 kJ/mol, in one whole spin. That functional also gave the harmonic vibrations (by finite differences), the dipoles, the Mayer bond orders and the Hirshfeld charges, whose free atoms are spherical, spin-restricted Hartree–Fock ones.", "energies": "Single points on those structures in def2-TZVPD, with no counterpoise correction. ωB97M-V is the main method, and each molecule has the spin that is lowest in it. Open shells are unrestricted, and so is a singlet saddle, pair's complex or molecule with a partly filled d shell, where ωB97X-D3(BJ) finds that lower. Those states were tested for stability only in that functional, from which the others start. The d⁰ molecules of Cr, Ru and Os were tested too, unless a doubt says otherwise, but are taken as open shells only where all four functionals prefer that by 8 kJ/mol or more, since exact exchange favours it. Other singlet molecules are restricted and untested. r²SCAN has no exact exchange, and usually puts barriers too low. Spin–orbit coupling is left out, but for the levels of free O, OH and halogen atoms, which are from separate first-order PBE0 runs in our DFT code.", "thermal_terms": "Ideal gases at 1 bar, of rigid rotors with unscaled harmonic vibrations, each in one conformer. The entropy of modes under about 100 cm⁻¹ is damped by Grimme's formula. All the methods share these terms.", "rates": "Transition-state theory from the free reactants over each saddle, with Eckart's tunnelling. That is in series with their meeting, as hard spheres 5 Å across, and with the products' parting, by detailed balance with such a meeting (or for a single product, with its falling apart at kT/h). They're forward rates, in the limit of high pressure, with any complex in a steady state. An error of 10 kJ/mol changes one eightfold at 300 °C. The shared entropies' error can be tenfold too, and isn't in the spread."}, "known_errors": ["Against measurements on small molecules, ωB97M-V missed three of our five marks. Its reaction enthalpies are off by 7 kJ/mol on average (8%) in 27 cases with no transition metal, which passed, and by 20 (24%) in 14 with one, which missed. Its 16 rates of abstraction are off threefold on average, which passed. Its 12 other rates are off twentyfold, and their changes between like cases by 106%, which missed. The worst are its only two of transition metals: Ti(NMe2)4 with NH3 is ten million times too slow, for no known reason, and Fe(CO)4 with H2, which changes spin, 20,000 times too fast. Its 20 activation energies are off by 7 kJ/mol (42%), which missed. In that order CCSD(T), which lacks that Ti case, is off by 6%, 16%, elevenfold, eightfold and 21%. Four more cases have no calculated rate. Nearly all the rates are of silanes and germanes, and none is of Mo, W, Ru, Rh or Ir, nor of an exchange between centres, a silylation, an addition to an oxo or a transfer of O.", "In 47 random cases with a rate, most of them small, a separate search from other random starts gave one over ten times higher in 1 (2%), by 300,000 times, and over ten times lower in 2.", "DFT refines only the potential's lowest saddle for a stage, unless that fails. "], "molecules": {"Al(N(CH3)2)3": {"spin": "singlet", "reacting_bonds": ["C–H 1.11 Å, order 0.95"], "charges_e": ["Al +0.58", "C -0.07"], "dipole_D": 0.0, "symmetry_number": 6}, "NH2": {"spin": "doublet", "dipole_D": 1.95, "symmetry_number": 2}, "Al(CH3NCH2)(N(CH3)2)2": {"spin": "doublet", "charges_e": ["Al +0.59"], "dipole_D": 1.13, "symmetry_number": 1}, "NH3": {"spin": "singlet", "reacting_bonds": ["N–H 1.01 Å, order 1.00"], "charges_e": ["N -0.33"], "dipole_D": 1.7, "symmetry_number": 3}}, "reaction_enthalpy_at_298_K_kJ_mol": {"ωB97M-V": -70.3, "PW6B95-D3(BJ)": -72.7, "PBE0-D3(BJ)": -70.6, "r²SCAN-D4": -69.5, "range": "3.2 kJ/mol, 5% of their mean size", "signs": "agree"}, "of_which_zero_point_kJ_mol": 3.4, "reaction_entropy_at_298_K_J_mol_K": 20.3, "ωB97M-V_reaction_free_energy_at_1_bar_kJ_mol": {"100 °C": -77.9, "200 °C": -80.2, "300 °C": -82.5, "400 °C": -84.9}, "paths": [{"whole_spin": "doublet", "tries": 224, "path": "The lowest found. A lower one may exist.", "stages": [{"saddle_between": "the reactants' complex and the products' complex, by descents on the potential, whose saddle is like this one", "imaginary_mode_cm-1": "1116i", "enthalpy_over_the_free_reactants_at_298_K_kJ_mol": {"ωB97M-V": -103.5, "PW6B95-D3(BJ)": -112.2, "PBE0-D3(BJ)": -122.3, "r²SCAN-D4": -130.4, "range": "26.9 kJ/mol, 23% of their mean size", "signs": "agree"}, "of_which_zero_point_kJ_mol": 0.3, "entropy_at_298_K_J_mol_K": -137.7, "parting": ["C–H 1.31 Å, order 0.60"], "forming": ["N–H 1.46 Å, order 0.30"], "other_bonds_between_the_two": ["Al–N 1.93 Å, order 0.83"], "charge_on_the_first_reactants_atoms_e": 0.08, "spin_on_them": 0.88, "structure_Å": "Al 0.00 0.00 0.00; C 2.43 0.45 1.51; H 3.39 0.75 1.02; H 2.71 -0.04 2.46; H 1.89 1.38 1.76; N 1.63 -0.39 0.66; C 2.31 -1.60 0.28; H 3.25 -1.40 -0.27; H 1.67 -2.22 -0.39; H 2.57 -2.23 1.15; C 0.90 0.19 -2.70; H 0.85 1.15 -3.25; H 1.86 0.17 -2.15; H 0.94 -0.61 -3.47; N -0.20 0.02 -1.79; C -1.48 0.04 -2.46; H -2.31 -0.10 -1.74; H -1.57 -0.77 -3.22; H -1.67 0.99 -3.00; C -1.27 1.43 1.99; H -1.70 0.23 1.67; H -2.00 2.17 2.34; H -0.58 1.08 2.78; N -0.63 1.67 0.78; C -1.17 2.73 -0.05; H -0.56 2.82 -0.96; H -1.19 3.69 0.48; H -2.21 2.49 -0.37; N -1.42 -0.97 0.87; H -2.23 -1.26 0.32; H -1.14 -1.76 1.43"}], "lowest_complexes_found": [{"what": "the reactants' complex", "enthalpy_over_the_free_reactants_at_298_K_kJ_mol": {"ωB97M-V": -170.8, "PW6B95-D3(BJ)": -190.2, "PBE0-D3(BJ)": -188.8, "r²SCAN-D4": -205.6, "range": "34.8 kJ/mol, 18% of their mean size", "signs": "agree"}, "entropy_at_298_K_J_mol_K": -133.5, "parting": ["C–H 1.10 Å, order 0.94"], "forming": ["N–H 2.81 Å, order 0.00"], "other_bonds_between_the_two": ["Al–N 1.80 Å, order 1.11"], "charge_on_the_first_reactants_atoms_e": 0.25, "spin_on_them": 1.0}, {"what": "the products' complex", "enthalpy_over_the_free_reactants_at_298_K_kJ_mol": {"ωB97M-V": -170.9, "PW6B95-D3(BJ)": -171.3, "PBE0-D3(BJ)": -174.6, "r²SCAN-D4": -172.0, "range": "3.7 kJ/mol, 2% of their mean size", "signs": "agree"}, "entropy_at_298_K_J_mol_K": -124.8, "parting": ["C–H 2.39 Å, order 0.11"], "forming": ["N–H 1.02 Å, order 0.91"], "other_bonds_between_the_two": ["Al–N 2.05 Å, order 0.60"], "charge_on_the_first_reactants_atoms_e": -0.13, "spin_on_them": 0.99}]}], "rates": {"°C": [100, 200, 300, 400], "log10_rate_constant_cm3_per_molecule_and_s": {"ωB97M-V": [-9.2, -9.2, -9.1, -9.1], "PW6B95-D3(BJ)": [-9.2, -9.2, -9.1, -9.1], "PBE0-D3(BJ)": [-9.2, -9.2, -9.1, -9.1], "r²SCAN-D4": [-9.2, -9.2, -9.1, -9.1], "range": [0.0, 0.0, 0.0, 0.0]}, "ωB97M-V_log10_chance_per_collision": [0.0, 0.0, 0.0, 0.0], "ωB97M-V_limited_at_300_°C_by": "the reactants' meeting, so this is only a ceiling, and the need to line up can make the real rate far lower", "ωB97M-V_tunnelling_factor_at_the_highest_saddle": [1.0, 1.0, 1.0, 1.0]}, "doubts": ["Some of these results are doubtful; see the notes after them."], "notes_on_the_results": {"doubts": ["Its highest saddle lies below the free reactants in electronic energy, where transition-state theory overstates the rate. No barrier was sought on the way into the complex before it."]}, "run_times": ["search over shapes, conformers and spins, with the learned potential OrbMol-v2, 2 runs (27 to 28 atoms): 93 to 123 s each on 16 vCPUs (AMD EPYC).", "ωB97X-D3(BJ) relaxations and vibrations, and single points in four functionals, in PySCF (28 atoms): 1,302 s on 16 vCPUs (AMD EPYC).", "search over shapes, conformers and spins, with the learned potential OrbMol-v2, 2 runs (3 to 4 atoms): 9 to 12 s each on 4 vCPUs (AMD EPYC).", "ωB97X-D3(BJ) relaxations and vibrations, and single points in four functionals, in PySCF, 2 runs (3 to 4 atoms): 12 to 16 s each on 4 vCPUs (AMD EPYC).", "ωB97X-D3(BJ) relaxations and vibrations, and single points in four functionals, in PySCF (27 atoms): 4,614 s on 8 vCPUs (AMD EPYC).", "search for a reaction's path, with the learned potential OrbMol-v2, 2 runs (31 atoms): 745 to 1,200 s each on 16 vCPUs (AMD EPYC, Intel Xeon).", "ωB97X-D3(BJ) saddle search and vibrations, and single points in four functionals, in PySCF (31 atoms): 3,834 s on 16 vCPUs (AMD EPYC).", "ωB97X-D3(BJ) relaxation of a complex, its vibrations, and single points in four functionals, in PySCF, 2 runs (31 atoms): 2,719 to 6,128 s each on 16 vCPUs (AMD EPYC)."]}